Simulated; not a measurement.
{"material": "amorphous As₂₄Te₇₆", "family": "chalcogenide glasses", "design": {"Ge": 0, "As": 24, "Sb": 0, "Si": 0, "Ga": 0, "chalcogens": {"Te": 100}}, "nominal_atomic_percent": {"As": 24, "Te": 76.0}, "method": "One small cell of this glass, which a learned potential quenched from the melt. r²SCAN-D3 in the DFT code relaxed the atoms without spin, in a cell whose volume the potential had set, and HSE06 was run on the result. A gap lies between a cell's highest filled and lowest empty levels at Γ. The gap without tail states leaves about four orbitals per hundred atoms out of each band. The formation energy is from the elements' crystals, with no correction. The quench is many orders of magnitude faster than any real melt's, and the glass has no hydrogen or pores, so a deposited film may be denser or lighter. This composition may crystallise or unmix when it is really melted. In tests r²SCAN-D3 lowered the potential's resting cells by 20 to 75 meV/atom, so the potential's structures are approximate.", "check_against_measurements": "None of these values has been checked against measurements.", "atoms_in_the_cell": {"As": 18, "Te": 59}, "shows_crystalline_order": false, "formation_energy_ev_per_atom": 0.122, "r2scan_gap_ev": 0.595, "r2scan_gap_without_tail_states_ev": 0.841, "hse06_gap_ev": 0.835, "hse06_gap_without_tail_states_ev": 1.142, "relaxation": {"converged": true, "steps": 23, "energy_change_ev": -3.457, "largest_force_left_ev_per_angstrom": 0.068}, "structure_from_the_learned_potential": {"cubic_cell_side_angstrom": 13.773, "positions_angstrom": {"As": [[3.772, 10.043, 7.041], [10.28, 8.18, 4.751], [4.873, 1.826, 5.192], [5.651, 1.875, 0.378], [12.764, 4.229, 11.079], [2.514, 2.535, 2.668], [0.115, 11.755, 12.625], [9.059, 5.834, 11.421], [12.051, 13.246, 11.756], [1.753, 5.877, 11.655], [7.616, 10.143, 7.807], [7.829, 2.531, 1.469], [6.922, 12.376, 1.723], [11.055, 1.636, 5.797], [9.257, 6.239, 7.688], [2.895, 3.521, 8.358], [3.284, 11.708, 0.812], [3.001, 0.491, 11.647]], "Te": [[12.084, 1.284, 13.678], [12.681, 5.086, 4.081], [9.787, 8.726, 8.478], [10.846, 6.698, 2.618], [6.125, 3.376, 11.987], [5.015, 5.25, 2.022], [2.989, 4.753, 4.066], [12.543, 6.289, 9.453], [1.085, 4.236, 6.483], [0.44, 13.251, 8.11], [9.974, 11.86, 5.964], [5.204, 3.71, 7.063], [5.071, 1.244, 10.104], [10.698, 2.865, 10.107], [3.18, 7.554, 13.169], [4.522, 12.498, 8.498], [1.807, 10.34, 2.526], [0.744, 3.894, 1.196], [8.59, 2.46, 6.388], [11.28, 2.729, 3.39], [4.558, 13.232, 2.596], [4.907, 8.474, 3.718], [10.918, 12.922, 8.49], [3.384, 5.818, 9.588], [2.422, 3.586, 12.788], [8.474, 0.188, 9.395], [7.381, 5.453, 9.373], [6.864, 3.893, 3.577], [12.312, 12.038, 4.448], [0.254, 10.721, 6.147], [3.209, 11.625, 10.839], [8.737, 0.365, 2.634], [10.129, 11.732, 12.807], [9.09, 10.101, 3.385], [1.26, 13.496, 0.526], [6.856, 0.237, 5.982], [7.457, 11.471, 10.136], [2.887, 7.612, 5.76], [12.157, 10.572, 0.48], [2.737, 0.379, 6.265], [8.902, 8.479, 11.604], [5.828, 9.406, 0.695], [12.383, 8.033, 11.631], [0.886, 1.301, 10.224], [1.906, 9.242, 9.548], [5.463, 10.831, 5.069], [9.646, 2.242, 12.732], [0.934, 1.099, 4.212], [5.559, 8.529, 8.333], [0.111, 8.012, 5.243], [7.375, 5.576, 13.467], [13.132, 10.246, 9.795], [8.036, 6.975, 5.507], [1.273, 7.873, 1.367], [11.875, 5.509, 13.235], [8.308, 8.17, 1.372], [6.041, 8.836, 11.614], [12.138, 3.461, 7.428], [6.524, 13.394, 13.111]]}}, "structure_relaxed_by_dft": {"cubic_cell_side_angstrom": 13.773, "positions_angstrom": {"As": [[4.191, 10.349, 6.631], [10.667, 8.274, 4.723], [4.837, 2.443, 4.932], [5.904, 1.929, 0.44], [12.627, 4.221, 11.122], [2.22, 2.526, 2.829], [0.208, 11.837, 12.741], [9.076, 5.689, 11.526], [12.09, 13.183, 11.768], [1.881, 5.371, 11.718], [7.382, 10.351, 8.2], [8.234, 2.436, 1.145], [6.911, 12.253, 1.683], [10.702, 1.782, 5.917], [9.562, 6.57, 8.062], [3.043, 3.418, 8.307], [3.326, 11.915, 0.645], [2.578, 0.834, 11.52]], "Te": [[12.007, 1.447, 13.443], [12.655, 4.752, 3.656], [9.526, 9.117, 9.09], [11.32, 6.966, 2.506], [6.226, 3.142, 11.879], [4.98, 5.301, 2.036], [2.645, 4.726, 4.34], [12.895, 6.439, 9.649], [1.156, 4.319, 6.655], [0.571, 13.475, 8.008], [9.976, 11.848, 5.91], [5.242, 4.045, 7.018], [4.836, 1.209, 10.19], [10.489, 3.093, 9.964], [3.439, 7.065, 13.125], [4.672, 12.714, 7.917], [1.547, 10.179, 1.808], [0.653, 3.79, 1.118], [8.327, 2.569, 6.783], [10.499, 3.056, 3.54], [4.519, 12.796, 2.783], [5.306, 7.929, 3.823], [10.721, 13.282, 8.317], [3.561, 5.594, 9.749], [2.778, 3.173, 13.01], [8.165, 0.022, 9.107], [7.394, 5.775, 9.27], [6.693, 3.798, 3.621], [12.468, 12.141, 4.728], [0.146, 10.397, 6.281], [3.487, 11.64, 10.378], [8.729, 0.223, 2.437], [10.245, 11.608, 12.753], [9.518, 10.023, 3.145], [1.185, 13.429, 0.989], [6.588, 0.57, 5.707], [7.382, 11.559, 10.591], [3.199, 7.643, 5.575], [12.388, 10.465, 0.515], [2.415, 0.333, 6.074], [9.133, 8.336, 11.993], [5.762, 9.153, 0.692], [12.461, 8.097, 11.939], [0.596, 1.653, 9.954], [1.996, 9.437, 9.687], [6.272, 10.513, 5.089], [9.361, 1.752, 12.531], [0.369, 1.394, 4.252], [5.436, 8.58, 8.245], [0.44, 8.053, 4.875], [7.232, 5.477, 13.523], [13.132, 10.231, 10.035], [8.494, 7.143, 5.719], [1.631, 7.349, 1.45], [11.531, 5.358, 13.22], [8.135, 7.77, 1.572], [6.199, 8.677, 11.72], [11.349, 3.951, 7.328], [6.151, 13.313, 13.148]]}}, "run_times": ["a learned potential's quench at 0.5 K/ps in LAMMPS, 4 melts to a run, 4 runs (400 atoms): 7,395 to 7,590 s each on 4 vCPUs (AMD EPYC).", "a learned potential's quench of 6 small cells in LAMMPS (82 atoms): 270 s on 4 vCPUs (AMD EPYC).", "r²SCAN-D3 relaxation, 6 runs (77 to 83 atoms): 278 to 567 s each on 16 vCPUs (AMD EPYC, Intel Xeon).", "r²SCAN-D3 single point, 6 runs (77 to 83 atoms): 11 to 17 s each on 16 vCPUs (AMD EPYC).", "HSE06 single point, 6 runs (77 to 83 atoms): 38 to 57 s each on 16 vCPUs (AMD EPYC)."]}